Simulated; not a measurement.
{"series": "Selective deposition: each precursor on a layer of CF₃C₂H₄SH [3,3,3-trifluoropropanethiol] on bare Mo(110)", "what_changes": "the precursor", "about": "These values are gathered from the members' own records, and the series may have further members that aren't given here. A pair of members is compared in the methods that have both. The methods disagree on it if two put it in opposite orders, each by more than any stated margin, and it's otherwise too close to tell if one is within that margin. Signs are counted likewise. A percentage is null where the mean size is within the margin. Agreement between methods doesn't show that they're right.", "quantities": [{"quantity": "the whole precursor's adsorption energy on the full layer, in eV", "methods_and_checks": ["Plane-wave PAW DFT on slabs in the DFT code. Learned potentials proposed the structures, r²SCAN+rVV10 converged them, and any other method is a single point on those. Energies have no zero-point terms. Each member has the fastest of its searched reactions, by transition-state theory at 250 °C and 10 Pa, so the sort can change along the series. A product can fall back until its by-product leaves, or until a further step uses it up, which is assumed to take a second. An H atom that splits off an arriving molecule on a metal is assumed not to return. The layer is one packing in a small periodic cell, on an ideal slab, and a missing molecule repeats in every cell. A real layer has a range of gaps, and boundaries and dirt, and can spread aside to make room. A co-reactant can also change it, as by hydrolysing a silane's remaining ligands. So these numbers don't say whether a real film grows. No barrier in a layer has been checked against a measurement. Forty cases on layers were searched again, from another seed and with twice the effort. In r²SCAN+rVV10, 76 bound states moved by 0.06 eV on average (5% of the binding), and three were lower by 0.2 to 0.9 eV. 126 reactions' tops moved by 0.15 eV (13% of their mean distance from the gas's level): 12 were lower by 0.2 to 1.3 eV, and 14 higher by 0.2 to 1.0. So the fastest rate at 250 °C moved over a hundredfold on 17 of 75 faces. Both searches share their potentials and their rules for sites, and can miss the same path. These are calculated steps on ideal slabs, and no forecast of whether or where a film grows, even where the methods agree. A rule that we built on such steps called 22 of 50 published cases of selective deposition rightly (44%), where always saying “no selectivity” gets 25."], "members": [{"member": "MoCl₅ [molybdenum pentachloride]", "r²SCAN+rVV10": -0.51, "rev-vdW-DF2": -0.38, "optB88-vdW": -0.57}, {"member": "MoO₂Cl₂ [dichlorodioxomolybdenum]", "r²SCAN+rVV10": -0.33, "rev-vdW-DF2": -0.23, "optB88-vdW": -0.39}], "agreement": {"margin": 0.1, "all methods": {"on_each_member's_sign": {"agree": 2, "disagree": 0}, "on_each_pair's_order": {"agree": 1, "disagree": 0}}, "rev-vdW-DF2 against r²SCAN+rVV10": {"on_each_member's_sign": {"agree": 2, "disagree": 0}, "on_each_pair's_order": {"agree": 1, "disagree": 0}, "mean_difference": 0.115, "mean_absolute_difference_as_percent_of_the_mean_size": 27.4, "mean_absolute_difference_in_changes_between_members_as_percent_of_their_mean_size": 16.7}, "optB88-vdW against r²SCAN+rVV10": {"on_each_member's_sign": {"agree": 2, "disagree": 0}, "on_each_pair's_order": {"agree": 1, "disagree": 0}, "mean_difference": -0.06, "mean_absolute_difference_as_percent_of_the_mean_size": 14.3, "mean_absolute_difference_in_changes_between_members_as_percent_of_their_mean_size": 0.0}}}, {"quantity": "the energy of the fastest reaction's top on the full layer, from the reactants, in eV", "methods_and_checks": ["Plane-wave PAW DFT on slabs in the DFT code. Learned potentials proposed the structures, r²SCAN+rVV10 converged them, and any other method is a single point on those. Energies have no zero-point terms. Each member has the fastest of its searched reactions, by transition-state theory at 250 °C and 10 Pa, so the sort can change along the series. A product can fall back until its by-product leaves, or until a further step uses it up, which is assumed to take a second. An H atom that splits off an arriving molecule on a metal is assumed not to return. The layer is one packing in a small periodic cell, on an ideal slab, and a missing molecule repeats in every cell. A real layer has a range of gaps, and boundaries and dirt, and can spread aside to make room. A co-reactant can also change it, as by hydrolysing a silane's remaining ligands. So these numbers don't say whether a real film grows. No barrier in a layer has been checked against a measurement. Forty cases on layers were searched again, from another seed and with twice the effort. In r²SCAN+rVV10, 76 bound states moved by 0.06 eV on average (5% of the binding), and three were lower by 0.2 to 0.9 eV. 126 reactions' tops moved by 0.15 eV (13% of their mean distance from the gas's level): 12 were lower by 0.2 to 1.3 eV, and 14 higher by 0.2 to 1.0. So the fastest rate at 250 °C moved over a hundredfold on 17 of 75 faces. Both searches share their potentials and their rules for sites, and can miss the same path. These are calculated steps on ideal slabs, and no forecast of whether or where a film grows, even where the methods agree. A rule that we built on such steps called 22 of 50 published cases of selective deposition rightly (44%), where always saying “no selectivity” gets 25."], "members": [{"member": "MoCl₅ [molybdenum pentachloride]", "note": "[C₃H₄F₃S]* + MoCl₅ → Cl* + [C₃H₄F₃S]MoCl₄, where the inhibitor's group is in square brackets. Its top is a constrained structure, and no saddle.", "r²SCAN+rVV10": 4.01, "rev-vdW-DF2": 4.95, "optB88-vdW": 4.96}, {"member": "MoO₂Cl₂ [dichlorodioxomolybdenum]", "note": "MoO₂Cl₂ → MoO₂Cl* + Cl*. Its top is a constrained structure, and no saddle. Somewhere on its path inhibitors have moved across the face, with no barrier calculated for that.", "r²SCAN+rVV10": 2.65, "rev-vdW-DF2": 3.19, "optB88-vdW": 2.93}], "agreement": {"margin": 0.1, "all methods": {"on_each_member's_sign": {"agree": 2, "disagree": 0}, "on_each_pair's_order": {"agree": 1, "disagree": 0}}, "rev-vdW-DF2 against r²SCAN+rVV10": {"on_each_member's_sign": {"agree": 2, "disagree": 0}, "on_each_pair's_order": {"agree": 1, "disagree": 0}, "mean_difference": 0.74, "mean_absolute_difference_as_percent_of_the_mean_size": 22.2, "mean_absolute_difference_in_changes_between_members_as_percent_of_their_mean_size": 29.4}, "optB88-vdW against r²SCAN+rVV10": {"on_each_member's_sign": {"agree": 2, "disagree": 0}, "on_each_pair's_order": {"agree": 1, "disagree": 0}, "mean_difference": 0.615, "mean_absolute_difference_as_percent_of_the_mean_size": 18.5, "mean_absolute_difference_in_changes_between_members_as_percent_of_their_mean_size": 49.3}}}, {"quantity": "the energy of the fastest reaction's top on the layer with one molecule missing, from the reactants, in eV", "methods_and_checks": ["Plane-wave PAW DFT on slabs in the DFT code. Learned potentials proposed the structures, r²SCAN+rVV10 converged them, and any other method is a single point on those. Energies have no zero-point terms. Each member has the fastest of its searched reactions, by transition-state theory at 250 °C and 10 Pa, so the sort can change along the series. A product can fall back until its by-product leaves, or until a further step uses it up, which is assumed to take a second. An H atom that splits off an arriving molecule on a metal is assumed not to return. The layer is one packing in a small periodic cell, on an ideal slab, and a missing molecule repeats in every cell. A real layer has a range of gaps, and boundaries and dirt, and can spread aside to make room. A co-reactant can also change it, as by hydrolysing a silane's remaining ligands. So these numbers don't say whether a real film grows. No barrier in a layer has been checked against a measurement. Forty cases on layers were searched again, from another seed and with twice the effort. In r²SCAN+rVV10, 76 bound states moved by 0.06 eV on average (5% of the binding), and three were lower by 0.2 to 0.9 eV. 126 reactions' tops moved by 0.15 eV (13% of their mean distance from the gas's level): 12 were lower by 0.2 to 1.3 eV, and 14 higher by 0.2 to 1.0. So the fastest rate at 250 °C moved over a hundredfold on 17 of 75 faces. Both searches share their potentials and their rules for sites, and can miss the same path. These are calculated steps on ideal slabs, and no forecast of whether or where a film grows, even where the methods agree. A rule that we built on such steps called 22 of 50 published cases of selective deposition rightly (44%), where always saying “no selectivity” gets 25."], "members": [{"member": "MoCl₅ [molybdenum pentachloride]", "note": "MoCl₅ → MoCl₅*, between the inhibitors. Its top is a constrained structure, and no saddle. Somewhere on its path inhibitors have moved across the face, with no barrier calculated for that.", "r²SCAN+rVV10": 0.16, "rev-vdW-DF2": 0.91, "optB88-vdW": 0.59}, {"member": "MoO₂Cl₂ [dichlorodioxomolybdenum]", "note": "MoO₂Cl₂ → MoO₂Cl₂*, between the inhibitors. Its top is a constrained structure, and no saddle.", "r²SCAN+rVV10": 0.07, "rev-vdW-DF2": 0.42, "optB88-vdW": 0.1}], "agreement": {"margin": 0.1, "all methods": {"on_each_member's_sign": {"agree": 1, "disagree": 0, "too_close_to_tell": 1}, "on_each_pair's_order": {"agree": 0, "disagree": 0, "too_close_to_tell": 1}}, "rev-vdW-DF2 against r²SCAN+rVV10": {"on_each_member's_sign": {"agree": 1, "disagree": 0, "too_close_to_tell": 1}, "on_each_pair's_order": {"agree": 0, "disagree": 0, "too_close_to_tell": 1}, "mean_difference": 0.55, "mean_absolute_difference_as_percent_of_the_mean_size": 478.3, "mean_absolute_difference_in_changes_between_members_as_percent_of_their_mean_size": null}, "optB88-vdW against r²SCAN+rVV10": {"on_each_member's_sign": {"agree": 1, "disagree": 0, "too_close_to_tell": 1}, "on_each_pair's_order": {"agree": 0, "disagree": 0, "too_close_to_tell": 1}, "mean_difference": 0.23, "mean_absolute_difference_as_percent_of_the_mean_size": 200.0, "mean_absolute_difference_in_changes_between_members_as_percent_of_their_mean_size": null}}}]}